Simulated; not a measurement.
{"series": "Pairs of F on a site of O with a defect on a site of Y in bixbyite Y2O3, at the charge 0", "what_changes": "the partner", "about": "These values are gathered from the members' own records, and the series may have further members that aren't given here. A pair of members is compared in the methods that have both. The methods disagree on it if two put it in opposite orders, each by more than any stated margin, and it's otherwise too close to tell if one is within that margin. Signs are counted likewise. A percentage is null where the mean size is within the margin. Agreement between methods doesn't show that they're right.", "quantities": [{"quantity": "the relaxation volume, in Å³", "methods_and_checks": ["Plane-wave PAW DFT, from supercells' stresses, with each method on its own lattice. Against measurements, and as a share of their mean size, HSE06 missed the volumes of 12 dopants in Si, Ge, GaAs and diamond by 20% on average, the pressure shifts of 16 levels in Si, Ge, GaAs and InP by 19%, and the traceless dipoles of 6 defects in Si and diamond by 26%, with every clear sign right. Most of those levels' shifts are largely the band's own. No other host was checked, and so no oxide or nitride."], "members": [{"member": "Al on a site of Y", "HSE06": -10.1, "DD-r²SCAN": -10.6, "r²SCAN": -10.4}, {"member": "Ca on a site of Y", "HSE06": 2.7, "DD-r²SCAN": 2.3, "r²SCAN": 2.3, "HSEsol": 2.3}, {"member": "Ge on a site of Y", "HSE06": 5.3, "DD-r²SCAN": 4.9, "r²SCAN": 4.8}, {"member": "Hf on a site of Y", "HSE06": -2.3, "DD-r²SCAN": -2.7, "r²SCAN": -2.7}, {"member": "Si on a site of Y", "HSE06": -1.9, "DD-r²SCAN": -2.5, "r²SCAN": -2.3}, {"member": "Zr on a site of Y", "HSE06": 0.8, "DD-r²SCAN": 0.5, "r²SCAN": 0.6}], "agreement": {"margin": 0.7, "all methods": {"on_each_member's_sign": {"agree": 5, "disagree": 0, "too_close_to_tell": 1}, "on_each_pair's_order": {"agree": 14, "disagree": 0, "too_close_to_tell": 1}}, "DD-r²SCAN against HSE06": {"on_each_member's_sign": {"agree": 5, "disagree": 0, "too_close_to_tell": 1}, "on_each_pair's_order": {"agree": 14, "disagree": 0, "too_close_to_tell": 1}, "mean_difference": -0.433, "mean_absolute_difference_as_percent_of_the_mean_size": 11.3, "mean_absolute_difference_in_changes_between_members_as_percent_of_their_mean_size": 1.9}, "r²SCAN against HSE06": {"on_each_member's_sign": {"agree": 5, "disagree": 0, "too_close_to_tell": 1}, "on_each_pair's_order": {"agree": 14, "disagree": 0, "too_close_to_tell": 1}, "mean_difference": -0.367, "mean_absolute_difference_as_percent_of_the_mean_size": 9.5, "mean_absolute_difference_in_changes_between_members_as_percent_of_their_mean_size": 1.9}}}]}